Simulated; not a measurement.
{"formula": "FrOsF6", "space_group": "R-3m", "property": "Bader charges", "method": {"name": "r²SCAN, with Bader's analysis of the density", "program": "our DFT code", "known_error": "In our tests on over 100 crystals, our DFT code's and VASP's mean charges of an element differed by 0.01 e in the median, and by about 0.3 e at most, in perchlorates, where our DFT code's match a calculation with all the electrons."}, "notes": ["A Bader charge is not an oxidation state: in a salt it's usually smaller, and in an alloy it also counts how the atoms share the space.", "Our own script averages the atoms' charges, and gives any maximum of the density on a bond between two like atoms of a non-metal or metalloid to those atoms.", "The values leave out spin–orbit coupling.", "The remaining notes are on the crystal's structure and ground state.", "Nearly all the compounds of Fr from which the hull is built are copies of like elements' compounds, so a missing competing phase is likelier than usual.", "With spin–orbit coupling a gap in r²SCAN is usually too narrow, so it needn't be nearer the real one than the gap without.", "The magnetic orders were compared without spin–orbit coupling, which is strong on Os, and can change which is lowest.", "r²SCAN can choose the wrong magnetic order, or give one to a crystal that really has none."], "caution": "The crystal's structure or ground state is in some doubt; see the notes after the results.", "structure": {"cell": {"a": 8.15, "c": 8.196}, "sites": [["Fr", "3a", 0, 0, 0], ["Os", "3b", 0, 0, 0.5], ["F", "18h", 0.1083, 0.8917, 0.6355]], "relaxed_in": "r²SCAN", "starting_structure": "a guess, made by putting other elements into another crystal's structure, with its cell estimated from like compounds, by learned potentials and a fit to DFT's volumes"}, "values": {"mean_charges_e": {"Fr": 0.99, "Os": 2.76, "F": -0.62}, "mean_basin_volumes_Å3": {"Fr": 40.4, "Os": 10.5, "F": 17.2}}, "ground_state": {"method": "r²SCAN", "program": "our DFT code", "energy_above_hull_meV_per_atom": 0, "magnetic_order": "antiferromagnetic"}, "notes_on_the_results": {"notes": ["The remaining notes are on the crystal's structure and ground state.", "Without a U, the gap in r²SCAN of a compound with moments on an open d shell can be several times too narrow."]}, "run_times": {"this_property": ["Our DFT code, r²SCAN single point with Bader charges (16 atoms, 5×5×5 k-mesh, spin-polarised): 18 s on 16 vCPUs (Intel Xeon)."]}}